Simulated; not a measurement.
{"series": "Thermal ALD from Ir(MeCp)(chd) and CH3OH", "what_changes": "the film or its face", "about": "These values are gathered from the members' own records, and the series may have further members that aren't given here. A pair of members is compared in the methods that have both. The methods disagree on it if two put it in opposite orders, each by more than any stated margin, and it's otherwise too close to tell if one is within that margin. Signs are counted likewise. A percentage is null where the mean size is within the margin. Agreement between methods doesn't show that they're right.", "quantities": [{"quantity": "the lowest temperature at which the precursor by itself goes on depositing its metal, or a carbide, nitride, oxide or phosphide of it, in K", "methods_and_checks": ["Our own mean-field simulations of thermal ALD on one face of the film, every 25 °C from 50 to 650 °C, with rate constants from plane-wave DFT: rev-vdW-DF2's structures and vibrations, and each functional's single points. Doses are 10 Pa of the precursor for 2 s and 100 Pa of each co-reactant for 10 s. optB88-vdW is close kin to rev-vdW-DF2, and RPBE has no dispersion, which can give a molecule a false barrier to landing. The model has only the film's own surface and buries free carbon only where a quantity says so, so it can miss the decomposition that ends a real window. It assumes that by-products never return, so that an uphill cycle can run, that a dose of Si or B limits itself, and that just one layer of a compound film can react in a cycle, and mixes freely. It also assumes that H and a co-reactant's own species don't crowd the precursor's, though in DFT's layers they do. Many windows rest on that, so a note gives rev-vdW-DF2's value with shared crowding where it differs. Each cycle has its own list of steps, whose choice can change a carbon-bearing precursor's growth hundreds of times, and decide whether there is any. A full layer can jam, since a step's products need their whole size in it, which can give a false lack of growth. Growth can be very sensitive to those sizes: making one residue 7% smaller cut one cycle's a hundredfold, and giving fragments that differ only in H their own sizes, in place of one, moved some onsets by over 200 K, in several functionals alike. Growth counts as the film's where it's near its composition, the precursor doesn't go on depositing with its residues, and no one foreign solid stays favoured, with over one atom a nm² of its foreign elements on the face, through all the doses (in unlimited growth, the precursor's) of the last cycle, or of most of the last ones where they swing. One usually is after some dose, so a real film may be impure. Growth doesn't count as self-limited where a longer dose of the precursor, or of a co-reactant with Al or Zn, was found to raise the deposit steeply, to several layers. All four functionals put every checked deposition from a halide, a carbonyl or RuO4 too far uphill, by about half of its enthalpy's mean size, so a lack of growth, or etching, may be false even where they agree. This model missed our pass mark against published processes (70% of each outcome right, and temperatures within 50 K, better than guessing their median and 75% in order). So did an earlier version, whose cases guided its changes. It ran at its own doses, on flat faces, and is fitted to no case, but wasn't built blind to any. Growth counted, self-limited or not, at any temperature that the paper tried, unless one foreign solid stayed favoured. The figures are rev-vdW-DF2's. Its new cases are too few for a pass. Of 6 processes that grew the metal, it grew it in 3, but all of those are just old cases with one more dose. In 6 that grew an oxide or a nitride, it grew no metal, but nothing else either. For 7 precursors, its temperatures of decomposition were a mean 219 K from the published ones (42% of the absolute temperature; +162 K with its sign), or 120 K (23%; +40 K) if their carbon can become graphite, against 85 K for guessing their median. Many of the published ones are only upper bounds, and one is disputed. On the old cases, which are no test of the changes, it grew the metal in 19 of the 24 that did (RPBE in 4, and rev-vdW-DF2 in 2 if every adsorbate crowds every other), and wrongly in 3 of the 11 that didn't. It was off by 78 K (16%; +58 K) in 18 lowest reported temperatures of growth, against 47 K for guessing, and by 267 K (50%; +255 K) in 8 of decomposition, or 126 K (24%; +37 K) with graphite, against 86 K. Temperatures outside 50 to 650 °C count as those ends, and without graphite 9 of the 15 precursors didn't decompose below 650 °C. Most of the processes that grew the metal burn the ligands of Ru, Rh or Ir, and none confirms the model's growth from a chloride, or of a silicide or an aluminide. The model also missed our pass mark on published processes for Co, Cu, Ni, Pt, W and four nitrides, with no silicide or aluminide among them. They were listed beforehand, but the model was then changed after runs on closely related cycles, and a few weren't calculated. In rev-vdW-DF2 it grew the metal in 13 of 15 that did (7 if every adsorbate crowds every other, and 4 in RPBE), though two of those were only a Cu precursor's own decomposition. The count stayed at 13 until more of nitrogen's steps were added, which made it 14, but that came after these results had been seen, so the gain is no test. It grew the metal in just 2 of 12 more that had been set aside as poorer tests. It grew a conducting nitride in 2 of 10 that did, and only from 450 °C. Of 28 that gave an oxide, another nitride or nothing, it wrongly grew the conductor in 11 (4 with that crowding), and nothing in 14. With O₂ or O₃ as the only co-reactant, all 12 processes of Co, Cu, Ni and W really gave oxides, but it gave the metal in 7. It was off by a mean 122 K (23% of the absolute temperature; +89 K with its sign) in 11 lowest reported temperatures of growth, most of all on the nitrides, against 79 K for guessing their median. In 11 temperatures of decomposition, many only bounds and none on Cu or Ni, it was off by 264 K (51%; +264 K), or 135 K (26%; +84 K) with graphite, against 66 K. Those figures count as 650 °C the 2 that didn't grow below that, and the 7 that didn't decompose (1 with graphite)."]}, {"quantity": "the lowest temperature at which one dose of the precursor by itself leaves a C atom a nm² in broken ligands, in K", "methods_and_checks": ["Our own mean-field simulations of thermal ALD on one face of the film, every 25 °C from 50 to 650 °C, with rate constants from plane-wave DFT: rev-vdW-DF2's structures and vibrations, and each functional's single points. Doses are 10 Pa of the precursor for 2 s and 100 Pa of each co-reactant for 10 s. optB88-vdW is close kin to rev-vdW-DF2, and RPBE has no dispersion, which can give a molecule a false barrier to landing. The model has only the film's own surface and buries free carbon only where a quantity says so, so it can miss the decomposition that ends a real window. It assumes that by-products never return, so that an uphill cycle can run, that a dose of Si or B limits itself, and that just one layer of a compound film can react in a cycle, and mixes freely. It also assumes that H and a co-reactant's own species don't crowd the precursor's, though in DFT's layers they do. Many windows rest on that, so a note gives rev-vdW-DF2's value with shared crowding where it differs. Each cycle has its own list of steps, whose choice can change a carbon-bearing precursor's growth hundreds of times, and decide whether there is any. A full layer can jam, since a step's products need their whole size in it, which can give a false lack of growth. Growth can be very sensitive to those sizes: making one residue 7% smaller cut one cycle's a hundredfold, and giving fragments that differ only in H their own sizes, in place of one, moved some onsets by over 200 K, in several functionals alike. Growth counts as the film's where it's near its composition, the precursor doesn't go on depositing with its residues, and no one foreign solid stays favoured, with over one atom a nm² of its foreign elements on the face, through all the doses (in unlimited growth, the precursor's) of the last cycle, or of most of the last ones where they swing. One usually is after some dose, so a real film may be impure. Growth doesn't count as self-limited where a longer dose of the precursor, or of a co-reactant with Al or Zn, was found to raise the deposit steeply, to several layers. All four functionals put every checked deposition from a halide, a carbonyl or RuO4 too far uphill, by about half of its enthalpy's mean size, so a lack of growth, or etching, may be false even where they agree. This model missed our pass mark against published processes (70% of each outcome right, and temperatures within 50 K, better than guessing their median and 75% in order). So did an earlier version, whose cases guided its changes. It ran at its own doses, on flat faces, and is fitted to no case, but wasn't built blind to any. Growth counted, self-limited or not, at any temperature that the paper tried, unless one foreign solid stayed favoured. The figures are rev-vdW-DF2's. Its new cases are too few for a pass. Of 6 processes that grew the metal, it grew it in 3, but all of those are just old cases with one more dose. In 6 that grew an oxide or a nitride, it grew no metal, but nothing else either. For 7 precursors, its temperatures of decomposition were a mean 219 K from the published ones (42% of the absolute temperature; +162 K with its sign), or 120 K (23%; +40 K) if their carbon can become graphite, against 85 K for guessing their median. Many of the published ones are only upper bounds, and one is disputed. On the old cases, which are no test of the changes, it grew the metal in 19 of the 24 that did (RPBE in 4, and rev-vdW-DF2 in 2 if every adsorbate crowds every other), and wrongly in 3 of the 11 that didn't. It was off by 78 K (16%; +58 K) in 18 lowest reported temperatures of growth, against 47 K for guessing, and by 267 K (50%; +255 K) in 8 of decomposition, or 126 K (24%; +37 K) with graphite, against 86 K. Temperatures outside 50 to 650 °C count as those ends, and without graphite 9 of the 15 precursors didn't decompose below 650 °C. Most of the processes that grew the metal burn the ligands of Ru, Rh or Ir, and none confirms the model's growth from a chloride, or of a silicide or an aluminide. The model also missed our pass mark on published processes for Co, Cu, Ni, Pt, W and four nitrides, with no silicide or aluminide among them. They were listed beforehand, but the model was then changed after runs on closely related cycles, and a few weren't calculated. In rev-vdW-DF2 it grew the metal in 13 of 15 that did (7 if every adsorbate crowds every other, and 4 in RPBE), though two of those were only a Cu precursor's own decomposition. The count stayed at 13 until more of nitrogen's steps were added, which made it 14, but that came after these results had been seen, so the gain is no test. It grew the metal in just 2 of 12 more that had been set aside as poorer tests. It grew a conducting nitride in 2 of 10 that did, and only from 450 °C. Of 28 that gave an oxide, another nitride or nothing, it wrongly grew the conductor in 11 (4 with that crowding), and nothing in 14. With O₂ or O₃ as the only co-reactant, all 12 processes of Co, Cu, Ni and W really gave oxides, but it gave the metal in 7. It was off by a mean 122 K (23% of the absolute temperature; +89 K with its sign) in 11 lowest reported temperatures of growth, most of all on the nitrides, against 79 K for guessing their median. In 11 temperatures of decomposition, many only bounds and none on Cu or Ni, it was off by 264 K (51%; +264 K), or 135 K (26%; +84 K) with graphite, against 66 K. Those figures count as 650 °C the 2 that didn't grow below that, and the 7 that didn't decompose (1 with graphite)."], "members": [{"member": "Ir(100)", "note": "Perhaps lower in rev-vdW-DF2, r²SCAN+rVV10, optB88-vdW and RPBE. As the precursor lands, a ligand already lets go of much of its hold on the metal, so its binding includes that, and its first barriers aren't those of the whole molecule. Whether a search finds such a form is partly chance, and can make similar precursors' binding differ by over 2 eV. The precursor's carbon has no sink in the model's main runs, so any that stays shuts the face, and limits the growth by assumption. A lack of deposition by the precursor alone, or a window's upper end, is therefore no sign that it's stable. In the other limit, if its carbon can also become graphite with no barrier, which may be too easy, the precursor alone first goes on depositing at 325 °C in rev-vdW-DF2. Only bare C atoms and chains become graphite, so any other fragments can jam the face, and delay that by over 100 K.", "rev-vdW-DF2": 323.0, "r²SCAN+rVV10": 323.0, "optB88-vdW": 323.0, "RPBE": 323.0}, {"member": "Ir(111)", "note": "None up to 923 K in RPBE. Perhaps lower in rev-vdW-DF2, r²SCAN+rVV10 and optB88-vdW. The precursor's carbon has no sink in the model's main runs, so any that stays shuts the face, and limits the growth by assumption. A lack of deposition by the precursor alone, or a window's upper end, is therefore no sign that it's stable. In the other limit, if its carbon can also become graphite with no barrier, which may be too easy, the precursor alone first goes on depositing at 425 °C in rev-vdW-DF2. Only bare C atoms and chains become graphite, so any other fragments can jam the face, and delay that by over 100 K.", "rev-vdW-DF2": 323.0, "r²SCAN+rVV10": 323.0, "optB88-vdW": 323.0}, {"member": "Ir(211)", "note": "Perhaps lower in rev-vdW-DF2, r²SCAN+rVV10, optB88-vdW and RPBE. At 475 to 500 °C in rev-vdW-DF2; 525 and 575 °C in r²SCAN+rVV10 the deposit rises in step with the precursor's dose, though the precursor alone deposits almost nothing. That run has only the shared steps, and may crowd the precursor's own O, N or Si differently, so either result may be false. In the model all sites are alike, and each fragment and top has the best place that was found, so on this face every site can act as the step's edge, and the terraces have no paths of their own. As the precursor lands, a ligand already lets go of much of its hold on the metal, so its binding includes that, and its first barriers aren't those of the whole molecule. Whether a search finds such a form is partly chance, and can make similar precursors' binding differ by over 2 eV. The precursor's carbon has no sink in the model's main runs, so any that stays shuts the face, and limits the growth by assumption. A lack of deposition by the precursor alone, or a window's upper end, is therefore no sign that it's stable. In the other limit, if its carbon can also become graphite with no barrier, which may be too easy, the precursor alone first goes on depositing at 75 °C in rev-vdW-DF2. Only bare C atoms and chains become graphite, so any other fragments can jam the face, and delay that by over 100 K.", "rev-vdW-DF2": 323.0, "r²SCAN+rVV10": 323.0, "optB88-vdW": 323.0, "RPBE": 323.0}], "agreement": {"margin": 25.0, "all methods but RPBE": {"on_each_member's_sign": {"agree": 3, "disagree": 0}, "on_each_pair's_order": {"agree": 0, "disagree": 0, "too_close_to_tell": 3}}, "all methods": {"on_each_member's_sign": {"agree": 3, "disagree": 0}, "on_each_pair's_order": {"agree": 0, "disagree": 0, "too_close_to_tell": 3}}, "r²SCAN+rVV10 against rev-vdW-DF2": {"on_each_member's_sign": {"agree": 3, "disagree": 0}, "on_each_pair's_order": {"agree": 0, "disagree": 0, "too_close_to_tell": 3}, "mean_difference": 0.0, "mean_absolute_difference_as_percent_of_the_mean_size": 0.0, "mean_absolute_difference_in_changes_between_members_as_percent_of_their_mean_size": null}, "optB88-vdW against rev-vdW-DF2": {"on_each_member's_sign": {"agree": 3, "disagree": 0}, "on_each_pair's_order": {"agree": 0, "disagree": 0, "too_close_to_tell": 3}, "mean_difference": 0.0, "mean_absolute_difference_as_percent_of_the_mean_size": 0.0, "mean_absolute_difference_in_changes_between_members_as_percent_of_their_mean_size": null}, "RPBE against rev-vdW-DF2": {"on_each_member's_sign": {"agree": 2, "disagree": 0}, "on_each_pair's_order": {"agree": 0, "disagree": 0, "too_close_to_tell": 1}, "mean_difference": 0.0, "mean_absolute_difference_as_percent_of_the_mean_size": 0.0, "mean_absolute_difference_in_changes_between_members_as_percent_of_their_mean_size": null}}}, {"quantity": "the lowest temperature at which the precursor by itself goes on depositing if its carbon can also become graphite with no barrier, in K", "methods_and_checks": ["Our own mean-field simulations of thermal ALD on one face of the film, every 25 °C from 50 to 650 °C, with rate constants from plane-wave DFT: rev-vdW-DF2's structures and vibrations, and each functional's single points. Doses are 10 Pa of the precursor for 2 s and 100 Pa of each co-reactant for 10 s. optB88-vdW is close kin to rev-vdW-DF2, and RPBE has no dispersion, which can give a molecule a false barrier to landing. The model has only the film's own surface and buries free carbon only where a quantity says so, so it can miss the decomposition that ends a real window. It assumes that by-products never return, so that an uphill cycle can run, that a dose of Si or B limits itself, and that just one layer of a compound film can react in a cycle, and mixes freely. It also assumes that H and a co-reactant's own species don't crowd the precursor's, though in DFT's layers they do. Many windows rest on that, so a note gives rev-vdW-DF2's value with shared crowding where it differs. Each cycle has its own list of steps, whose choice can change a carbon-bearing precursor's growth hundreds of times, and decide whether there is any. A full layer can jam, since a step's products need their whole size in it, which can give a false lack of growth. Growth can be very sensitive to those sizes: making one residue 7% smaller cut one cycle's a hundredfold, and giving fragments that differ only in H their own sizes, in place of one, moved some onsets by over 200 K, in several functionals alike. Growth counts as the film's where it's near its composition, the precursor doesn't go on depositing with its residues, and no one foreign solid stays favoured, with over one atom a nm² of its foreign elements on the face, through all the doses (in unlimited growth, the precursor's) of the last cycle, or of most of the last ones where they swing. One usually is after some dose, so a real film may be impure. Growth doesn't count as self-limited where a longer dose of the precursor, or of a co-reactant with Al or Zn, was found to raise the deposit steeply, to several layers. All four functionals put every checked deposition from a halide, a carbonyl or RuO4 too far uphill, by about half of its enthalpy's mean size, so a lack of growth, or etching, may be false even where they agree. This model missed our pass mark against published processes (70% of each outcome right, and temperatures within 50 K, better than guessing their median and 75% in order). So did an earlier version, whose cases guided its changes. It ran at its own doses, on flat faces, and is fitted to no case, but wasn't built blind to any. Growth counted, self-limited or not, at any temperature that the paper tried, unless one foreign solid stayed favoured. The figures are rev-vdW-DF2's. Its new cases are too few for a pass. Of 6 processes that grew the metal, it grew it in 3, but all of those are just old cases with one more dose. In 6 that grew an oxide or a nitride, it grew no metal, but nothing else either. For 7 precursors, its temperatures of decomposition were a mean 219 K from the published ones (42% of the absolute temperature; +162 K with its sign), or 120 K (23%; +40 K) if their carbon can become graphite, against 85 K for guessing their median. Many of the published ones are only upper bounds, and one is disputed. On the old cases, which are no test of the changes, it grew the metal in 19 of the 24 that did (RPBE in 4, and rev-vdW-DF2 in 2 if every adsorbate crowds every other), and wrongly in 3 of the 11 that didn't. It was off by 78 K (16%; +58 K) in 18 lowest reported temperatures of growth, against 47 K for guessing, and by 267 K (50%; +255 K) in 8 of decomposition, or 126 K (24%; +37 K) with graphite, against 86 K. Temperatures outside 50 to 650 °C count as those ends, and without graphite 9 of the 15 precursors didn't decompose below 650 °C. Most of the processes that grew the metal burn the ligands of Ru, Rh or Ir, and none confirms the model's growth from a chloride, or of a silicide or an aluminide. The model also missed our pass mark on published processes for Co, Cu, Ni, Pt, W and four nitrides, with no silicide or aluminide among them. They were listed beforehand, but the model was then changed after runs on closely related cycles, and a few weren't calculated. In rev-vdW-DF2 it grew the metal in 13 of 15 that did (7 if every adsorbate crowds every other, and 4 in RPBE), though two of those were only a Cu precursor's own decomposition. The count stayed at 13 until more of nitrogen's steps were added, which made it 14, but that came after these results had been seen, so the gain is no test. It grew the metal in just 2 of 12 more that had been set aside as poorer tests. It grew a conducting nitride in 2 of 10 that did, and only from 450 °C. Of 28 that gave an oxide, another nitride or nothing, it wrongly grew the conductor in 11 (4 with that crowding), and nothing in 14. With O₂ or O₃ as the only co-reactant, all 12 processes of Co, Cu, Ni and W really gave oxides, but it gave the metal in 7. It was off by a mean 122 K (23% of the absolute temperature; +89 K with its sign) in 11 lowest reported temperatures of growth, most of all on the nitrides, against 79 K for guessing their median. In 11 temperatures of decomposition, many only bounds and none on Cu or Ni, it was off by 264 K (51%; +264 K), or 135 K (26%; +84 K) with graphite, against 66 K. Those figures count as 650 °C the 2 that didn't grow below that, and the 7 that didn't decompose (1 with graphite)."], "members": [{"member": "Ir(100)", "note": "With shared crowding, 573 K. As the precursor lands, a ligand already lets go of much of its hold on the metal, so its binding includes that, and its first barriers aren't those of the whole molecule. Whether a search finds such a form is partly chance, and can make similar precursors' binding differ by over 2 eV. The precursor's carbon has no sink in the model's main runs, so any that stays shuts the face, and limits the growth by assumption. A lack of deposition by the precursor alone, or a window's upper end, is therefore no sign that it's stable. In the other limit, if its carbon can also become graphite with no barrier, which may be too easy, the precursor alone first goes on depositing at 325 °C in rev-vdW-DF2. Only bare C atoms and chains become graphite, so any other fragments can jam the face, and delay that by over 100 K.", "rev-vdW-DF2": 598.0, "r²SCAN+rVV10": 598.0, "optB88-vdW": 573.0, "RPBE": 548.0}, {"member": "Ir(111)", "note": "No temperature can be given in RPBE. With shared crowding, 673 K. The precursor's carbon has no sink in the model's main runs, so any that stays shuts the face, and limits the growth by assumption. A lack of deposition by the precursor alone, or a window's upper end, is therefore no sign that it's stable. In the other limit, if its carbon can also become graphite with no barrier, which may be too easy, the precursor alone first goes on depositing at 425 °C in rev-vdW-DF2. Only bare C atoms and chains become graphite, so any other fragments can jam the face, and delay that by over 100 K.", "rev-vdW-DF2": 698.0, "r²SCAN+rVV10": 748.0, "optB88-vdW": 673.0}, {"member": "Ir(211)", "note": "At 475 to 500 °C in rev-vdW-DF2; 525 and 575 °C in r²SCAN+rVV10 the deposit rises in step with the precursor's dose, though the precursor alone deposits almost nothing. That run has only the shared steps, and may crowd the precursor's own O, N or Si differently, so either result may be false. In the model all sites are alike, and each fragment and top has the best place that was found, so on this face every site can act as the step's edge, and the terraces have no paths of their own. As the precursor lands, a ligand already lets go of much of its hold on the metal, so its binding includes that, and its first barriers aren't those of the whole molecule. Whether a search finds such a form is partly chance, and can make similar precursors' binding differ by over 2 eV. The precursor's carbon has no sink in the model's main runs, so any that stays shuts the face, and limits the growth by assumption. A lack of deposition by the precursor alone, or a window's upper end, is therefore no sign that it's stable. In the other limit, if its carbon can also become graphite with no barrier, which may be too easy, the precursor alone first goes on depositing at 75 °C in rev-vdW-DF2. Only bare C atoms and chains become graphite, so any other fragments can jam the face, and delay that by over 100 K.", "rev-vdW-DF2": 348.0, "r²SCAN+rVV10": 373.0, "optB88-vdW": 348.0, "RPBE": 498.0}], "agreement": {"margin": 25.0, "all methods but RPBE": {"on_each_member's_sign": {"agree": 3, "disagree": 0}, "on_each_pair's_order": {"agree": 3, "disagree": 0}}, "all methods": {"on_each_member's_sign": {"agree": 3, "disagree": 0}, "on_each_pair's_order": {"agree": 3, "disagree": 0}}, "r²SCAN+rVV10 against rev-vdW-DF2": {"on_each_member's_sign": {"agree": 3, "disagree": 0}, "on_each_pair's_order": {"agree": 3, "disagree": 0}, "mean_difference": 25.0, "mean_absolute_difference_as_percent_of_the_mean_size": 4.6, "mean_absolute_difference_in_changes_between_members_as_percent_of_their_mean_size": 14.3}, "optB88-vdW against rev-vdW-DF2": {"on_each_member's_sign": {"agree": 3, "disagree": 0}, "on_each_pair's_order": {"agree": 3, "disagree": 0}, "mean_difference": -16.7, "mean_absolute_difference_as_percent_of_the_mean_size": 3.0, "mean_absolute_difference_in_changes_between_members_as_percent_of_their_mean_size": 7.1}, "RPBE against rev-vdW-DF2": {"on_each_member's_sign": {"agree": 2, "disagree": 0}, "on_each_pair's_order": {"agree": 1, "disagree": 0}, "mean_difference": 50.0, "mean_absolute_difference_as_percent_of_the_mean_size": 21.1, "mean_absolute_difference_in_changes_between_members_as_percent_of_their_mean_size": 80.0}}}, {"quantity": "the width of the film's window of self-limited growth up to 400 °C, in K (25 for each temperature in it)", "methods_and_checks": ["Our own mean-field simulations of thermal ALD on one face of the film, every 25 °C from 50 to 650 °C, with rate constants from plane-wave DFT: rev-vdW-DF2's structures and vibrations, and each functional's single points. Doses are 10 Pa of the precursor for 2 s and 100 Pa of each co-reactant for 10 s. optB88-vdW is close kin to rev-vdW-DF2, and RPBE has no dispersion, which can give a molecule a false barrier to landing. The model has only the film's own surface and buries free carbon only where a quantity says so, so it can miss the decomposition that ends a real window. It assumes that by-products never return, so that an uphill cycle can run, that a dose of Si or B limits itself, and that just one layer of a compound film can react in a cycle, and mixes freely. It also assumes that H and a co-reactant's own species don't crowd the precursor's, though in DFT's layers they do. Many windows rest on that, so a note gives rev-vdW-DF2's value with shared crowding where it differs. Each cycle has its own list of steps, whose choice can change a carbon-bearing precursor's growth hundreds of times, and decide whether there is any. A full layer can jam, since a step's products need their whole size in it, which can give a false lack of growth. Growth can be very sensitive to those sizes: making one residue 7% smaller cut one cycle's a hundredfold, and giving fragments that differ only in H their own sizes, in place of one, moved some onsets by over 200 K, in several functionals alike. Growth counts as the film's where it's near its composition, the precursor doesn't go on depositing with its residues, and no one foreign solid stays favoured, with over one atom a nm² of its foreign elements on the face, through all the doses (in unlimited growth, the precursor's) of the last cycle, or of most of the last ones where they swing. One usually is after some dose, so a real film may be impure. Growth doesn't count as self-limited where a longer dose of the precursor, or of a co-reactant with Al or Zn, was found to raise the deposit steeply, to several layers. All four functionals put every checked deposition from a halide, a carbonyl or RuO4 too far uphill, by about half of its enthalpy's mean size, so a lack of growth, or etching, may be false even where they agree. This model missed our pass mark against published processes (70% of each outcome right, and temperatures within 50 K, better than guessing their median and 75% in order). So did an earlier version, whose cases guided its changes. It ran at its own doses, on flat faces, and is fitted to no case, but wasn't built blind to any. Growth counted, self-limited or not, at any temperature that the paper tried, unless one foreign solid stayed favoured. The figures are rev-vdW-DF2's. Its new cases are too few for a pass. Of 6 processes that grew the metal, it grew it in 3, but all of those are just old cases with one more dose. In 6 that grew an oxide or a nitride, it grew no metal, but nothing else either. For 7 precursors, its temperatures of decomposition were a mean 219 K from the published ones (42% of the absolute temperature; +162 K with its sign), or 120 K (23%; +40 K) if their carbon can become graphite, against 85 K for guessing their median. Many of the published ones are only upper bounds, and one is disputed. On the old cases, which are no test of the changes, it grew the metal in 19 of the 24 that did (RPBE in 4, and rev-vdW-DF2 in 2 if every adsorbate crowds every other), and wrongly in 3 of the 11 that didn't. It was off by 78 K (16%; +58 K) in 18 lowest reported temperatures of growth, against 47 K for guessing, and by 267 K (50%; +255 K) in 8 of decomposition, or 126 K (24%; +37 K) with graphite, against 86 K. Temperatures outside 50 to 650 °C count as those ends, and without graphite 9 of the 15 precursors didn't decompose below 650 °C. Most of the processes that grew the metal burn the ligands of Ru, Rh or Ir, and none confirms the model's growth from a chloride, or of a silicide or an aluminide. The model also missed our pass mark on published processes for Co, Cu, Ni, Pt, W and four nitrides, with no silicide or aluminide among them. They were listed beforehand, but the model was then changed after runs on closely related cycles, and a few weren't calculated. In rev-vdW-DF2 it grew the metal in 13 of 15 that did (7 if every adsorbate crowds every other, and 4 in RPBE), though two of those were only a Cu precursor's own decomposition. The count stayed at 13 until more of nitrogen's steps were added, which made it 14, but that came after these results had been seen, so the gain is no test. It grew the metal in just 2 of 12 more that had been set aside as poorer tests. It grew a conducting nitride in 2 of 10 that did, and only from 450 °C. Of 28 that gave an oxide, another nitride or nothing, it wrongly grew the conductor in 11 (4 with that crowding), and nothing in 14. With O₂ or O₃ as the only co-reactant, all 12 processes of Co, Cu, Ni and W really gave oxides, but it gave the metal in 7. It was off by a mean 122 K (23% of the absolute temperature; +89 K with its sign) in 11 lowest reported temperatures of growth, most of all on the nitrides, against 79 K for guessing their median. In 11 temperatures of decomposition, many only bounds and none on Cu or Ni, it was off by 264 K (51%; +264 K), or 135 K (26%; +84 K) with graphite, against 66 K. Those figures count as 650 °C the 2 that didn't grow below that, and the 7 that didn't decompose (1 with graphite)."], "members": [{"member": "Ir(100)", "note": "As the precursor lands, a ligand already lets go of much of its hold on the metal, so its binding includes that, and its first barriers aren't those of the whole molecule. Whether a search finds such a form is partly chance, and can make similar precursors' binding differ by over 2 eV. The precursor's carbon has no sink in the model's main runs, so any that stays shuts the face, and limits the growth by assumption. A lack of deposition by the precursor alone, or a window's upper end, is therefore no sign that it's stable. In the other limit, if its carbon can also become graphite with no barrier, which may be too easy, the precursor alone first goes on depositing at 325 °C in rev-vdW-DF2. Only bare C atoms and chains become graphite, so any other fragments can jam the face, and delay that by over 100 K. At 150 to 175 °C in optB88-vdW the cycles don't settle, but swing, and their mean is given. Such swings need the model's uniform layer, and may not be real.", "rev-vdW-DF2": 0.0, "r²SCAN+rVV10": 0.0, "optB88-vdW": 0.0, "RPBE": 0.0}, {"member": "Ir(111)", "note": "The precursor's carbon has no sink in the model's main runs, so any that stays shuts the face, and limits the growth by assumption. A lack of deposition by the precursor alone, or a window's upper end, is therefore no sign that it's stable. In the other limit, if its carbon can also become graphite with no barrier, which may be too easy, the precursor alone first goes on depositing at 425 °C in rev-vdW-DF2. Only bare C atoms and chains become graphite, so any other fragments can jam the face, and delay that by over 100 K.", "rev-vdW-DF2": 0.0, "r²SCAN+rVV10": 0.0, "optB88-vdW": 0.0, "RPBE": 0.0}, {"member": "Ir(211)", "note": "At 475 to 500 °C in rev-vdW-DF2; 525 and 575 °C in r²SCAN+rVV10 the deposit rises in step with the precursor's dose, though the precursor alone deposits almost nothing. That run has only the shared steps, and may crowd the precursor's own O, N or Si differently, so either result may be false. In the model all sites are alike, and each fragment and top has the best place that was found, so on this face every site can act as the step's edge, and the terraces have no paths of their own. As the precursor lands, a ligand already lets go of much of its hold on the metal, so its binding includes that, and its first barriers aren't those of the whole molecule. Whether a search finds such a form is partly chance, and can make similar precursors' binding differ by over 2 eV. The precursor's carbon has no sink in the model's main runs, so any that stays shuts the face, and limits the growth by assumption. A lack of deposition by the precursor alone, or a window's upper end, is therefore no sign that it's stable. In the other limit, if its carbon can also become graphite with no barrier, which may be too easy, the precursor alone first goes on depositing at 75 °C in rev-vdW-DF2. Only bare C atoms and chains become graphite, so any other fragments can jam the face, and delay that by over 100 K. Growth counts as self-limited at 525 to 650 °C in rev-vdW-DF2; 550 and 600 to 650 °C in r²SCAN+rVV10; 575 to 650 °C in optB88-vdW, though it's unlimited at a lower temperature. Only thresholds tell the two apart, so it may still rise in step with the dose. ", "rev-vdW-DF2": 0.0, "r²SCAN+rVV10": 0.0, "optB88-vdW": 0.0, "RPBE": 0.0}], "agreement": {"margin": 25.0, "all methods but RPBE": {"on_each_member's_sign": {"agree": 0, "disagree": 0, "too_close_to_tell": 3}, "on_each_pair's_order": {"agree": 0, "disagree": 0, "too_close_to_tell": 3}}, "all methods": {"on_each_member's_sign": {"agree": 0, "disagree": 0, "too_close_to_tell": 3}, "on_each_pair's_order": {"agree": 0, "disagree": 0, "too_close_to_tell": 3}}, "r²SCAN+rVV10 against rev-vdW-DF2": {"on_each_member's_sign": {"agree": 0, "disagree": 0, "too_close_to_tell": 3}, "on_each_pair's_order": {"agree": 0, "disagree": 0, "too_close_to_tell": 3}, "mean_difference": 0.0, "mean_absolute_difference_as_percent_of_the_mean_size": null, "mean_absolute_difference_in_changes_between_members_as_percent_of_their_mean_size": null}, "optB88-vdW against rev-vdW-DF2": {"on_each_member's_sign": {"agree": 0, "disagree": 0, "too_close_to_tell": 3}, "on_each_pair's_order": {"agree": 0, "disagree": 0, "too_close_to_tell": 3}, "mean_difference": 0.0, "mean_absolute_difference_as_percent_of_the_mean_size": null, "mean_absolute_difference_in_changes_between_members_as_percent_of_their_mean_size": null}, "RPBE against rev-vdW-DF2": {"on_each_member's_sign": {"agree": 0, "disagree": 0, "too_close_to_tell": 3}, "on_each_pair's_order": {"agree": 0, "disagree": 0, "too_close_to_tell": 3}, "mean_difference": 0.0, "mean_absolute_difference_as_percent_of_the_mean_size": null, "mean_absolute_difference_in_changes_between_members_as_percent_of_their_mean_size": null}}}]}